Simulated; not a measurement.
{"material": "R-3m KErTe₂(0001) on P-6m2 InSe(0001)", "family": "junctions of semiconductors and insulators", "design": {"substrate": "InSe P-6m2", "film": "KErTe2", "fit": 1}, "method": "One abrupt interface between two stoichiometric slabs in vacuum, at 0 K, with the film strained to the substrate. Indices are on the axes of each space group's standard setting. Each crystal was relaxed beforehand in r²SCAN+rVV10 in VASP. The learned potential PET-MAD ranked its faces and endings, and with D3 chose the arrangement, and but for magnetic metals and some other magnets set the film's thinning and inner displacements and each slab's far face, which DFT holds as they are. r²SCAN+rVV10 in our DFT code (PAW, 480 eV, dipole correction) relaxed up to 6 Å on each side of the interface, and the same atoms of each slab alone, for up to three pairs of endings. The values are those of the pair with the highest work of separation less the cost of its two cuts, which is the potential's less what the bare slabs gain in DFT. Band edges are those of the unstrained bulk crystals in HSE06, plus any spin–orbit shift from r²SCAN in VASP, lined up by the atoms' potentials in each slab's middle, and followed to the interface along any field there.", "check_against_measurements": {"summary": "The valence offsets were compared with published measurements on 103 pairs, whatever face was measured, and the conduction offsets on 40, many of them derived from measured gaps. They were 0.91 and 0.93 eV off (root mean square). Half of the valence offsets were within 0.38 eV, but 19 missed by over 1 eV, and the worst by 3.9 eV. Sorted afterwards, those with a face that is said to be made neutral by a partly filled plane, or with a warning of a field, did no better than predicting no change, and those with a gap of over 6 eV were about 1.2 eV off. The work and the dipole are unchecked. About a fifth of the library was added after this comparison: most of its magnets, ordered alloys and semimetals, every crystal of over 24 atoms, and those with Pr, Nd or a noble gas.", "properties": {"valence offset": {"bar": "missed, with a mean error in a change of 0.92 eV, against a bar of 0.35 and 1.76 for predicting no change", "least_change_taken_as_resolved": "0.95 eV"}, "conduction offset": {"bar": "missed, with a mean error in a change of 0.70 eV, against a bar of 0.35 and 1.42 for predicting no change", "least_change_taken_as_resolved": "0.95 eV"}}}, "known_limit": "Where our DFT code holds a lanthanide's 4f shell in the core, it uses pslibrary's PAW files with an added f projector. That projector was set by agreement with VASP, so a repeat in VASP isn't wholly independent.", "warnings": ["The 4f electrons of Er are held in the core, as for a trivalent atom, by pslibrary's PAW files with an added f projector that was set by agreement with VASP.", "Nothing tests how far the two crystals would react in time, or whether this interface could be grown. Other faces, endings or oxygen contents can give very different values."], "caution": "Some of these results are doubtful; see the notes after them.", "substrate": {"formula": "InSe", "space_group": "P-6m2", "lattice_lengths_A": [4.026, 4.026, 16.891], "face": "(0001)", "cells_in_the_ending": 1, "outer_planes_before_relaxing": "Se, In at 1.3 Å", "on_the_relaxed_bare_face": "each element's outermost atom lies at a depth of 0.0 Å for Se and 1.3 Å for In", "hse06_gap_eV": 1.1, "r2scan_rvv10_gap_without_spin_orbit_coupling_eV": 0.79, "spin_orbit_coupling_included": true, "bare_ionisation_energy_eV": 5.66, "bare_electron_affinity_eV": 4.56}, "film": {"formula": "KErTe2", "space_group": "R-3m", "lattice_lengths_A": [4.428, 4.428, 24.321], "face": "(0001)", "cells_in_the_ending": 2, "outer_planes_before_relaxing": "K, Te₂ at 2.4 Å", "on_the_relaxed_bare_face": "each element's outermost atom lies at a depth of 0.0 Å for K, 1.9 Å for Te and 3.5 Å for Er", "note": "The lattice lengths are the unstrained crystal's, and the bare levels the strained film's.", "hse06_gap_eV": 1.65, "r2scan_rvv10_gap_without_spin_orbit_coupling_eV": 1.6, "spin_orbit_coupling_included": true, "bare_ionisation_energy_eV": 2.27, "bare_electron_affinity_eV": 0.63}, "fit": "6 cells of KErTe₂(0001) on 8 of InSe(0001), with [1-100] along [11-20], in 112.3 Å² and 200 atoms; the film is strained by +5.0% and +5.0% in the plane and −4.3% along its normal", "values": {"valence_offset_eV": 1.51, "conduction_offset_eV": 2.06, "work_of_separation_J_per_m2": 0.2, "shortest_distance_across_A": 3.19, "interface_dipole_eV": -1.88, "alignment": "a broken gap (type III), with the lower conduction edge in InSe and the higher valence edge in KErTe₂"}, "standard_errors": {"valence_offset_eV": 0.2, "conduction_offset_eV": 0.2, "interface_dipole_eV": 0.2}, "definitions": {"valence_offset_eV": "The film's valence edge less the substrate's.", "conduction_offset_eV": "The film's conduction edge less the substrate's.", "work_of_separation_J_per_m2": "The energy to part the interface into two relaxed slabs, with the film still strained.", "shortest_distance_across_A": "The shortest distance between an atom of the substrate and one of the film.", "interface_dipole_eV": "How far joining raises the film's levels against the substrate's, from where a common vacuum level puts them.", "standard_errors": "Rough allowances for tied endings, a field in a slab, charge in r²SCAN's bands or a semimetal's gap on the k-mesh. They aren't statistical, and leave out the method's own error."}, "search": ["the learned potential PET-MAD, with D3's dispersion, relaxed 32 placings, and has a work of separation of 0.36 J/m² for this one", "InSe ends, before relaxing and in one cell of its face, in Se, In at 1.3 Å", "KErTe₂(0001) is made neutral by a partly filled outer plane, and ends, before relaxing and in 2 cells of its face, in K, Te₂ at 2.4 Å", "the potential has no spin, and was given Y in place of Er"], "other_endings": [], "bonding": "shortest distance across 3.19 Å (K–Se, the film's atom first); contacts within 1.17 times their covalent radii and 0.7 Å of both atoms' shortest: K–Se 5.3 per nm² at 3.19–3.72 Å", "structure": {"cell_A": [[8.052, 0.0, 0.0], [0.0, 13.946, 0.0], [0.0, 0.0, 71.68]], "symbols": "Se In In Se Se In In Se Se In In Se Se In In Se Se In In Se Se In In Se Se In In Se Se In In Se Se In In Se Se In In Se Se In In Se Se In In Se Se In In Se Se In In Se Se In In Se Se In In Se Se In In Se Se In In Se Se In In Se Se In In Se Se In In Se Se In In Se Se In In Se Se In In Se Se In In Se Se In In Se Se In In Se Se In In Se Se In In Se Se In In Se Se In In Se Se In In Se K Te Te Er Er Te Te K K Te Te Er Er Te Te K K Te Te Er Er Te Te K K Te Te Er Er Te Te K K Te Te Er Er Te Te K K Te Te Er Er Te Te K K Te Te Er Er Te Te K K Te Te Er Er Te Te K K Te Te Er Er Te Te K", "substrate_atoms": 128, "positions_from_the_learned_potential_A": [[0.0, 0.01, 7.66], [0.0, 2.33, 8.94], [0.0, 2.32, 11.72], [0.0, 0.0, 12.99], [2.01, 1.16, 16.11], [0.0, 0.0, 17.38], [0.0, 0.0, 20.17], [2.01, 1.16, 21.44], [0.0, 0.0, 24.56], [0.0, 2.32, 25.83], [0.0, 2.32, 28.62], [0.0, 0.0, 29.88], [2.01, 1.16, 33.0], [8.05, 0.0, 34.28], [0.0, 13.89, 37.1], [2.02, 1.15, 38.37], [4.03, 0.01, 7.66], [4.03, 2.33, 8.94], [4.03, 2.32, 11.72], [4.03, -0.0, 12.99], [6.04, 1.16, 16.11], [4.03, -0.0, 17.38], [4.03, -0.0, 20.17], [6.04, 1.16, 21.44], [4.03, -0.0, 24.56], [4.03, 2.32, 25.83], [4.03, 2.32, 28.62], [4.03, -0.0, 29.88], [6.04, 1.16, 33.0], [4.03, 0.0, 34.24], [4.03, 0.06, 37.01], [6.03, 1.15, 38.38], [2.02, 3.49, 7.66], [2.02, 5.82, 8.94], [2.01, 5.81, 11.72], [2.01, 3.49, 12.99], [4.03, 4.65, 16.11], [2.01, 3.49, 17.38], [2.01, 3.49, 20.17], [4.03, 4.65, 21.44], [2.01, 3.49, 24.56], [2.01, 5.81, 25.83], [2.01, 5.81, 28.62], [2.01, 3.49, 29.88], [4.03, 4.65, 33.0], [2.01, 3.49, 34.27], [1.98, 3.48, 37.07], [4.04, 4.63, 38.34], [0.0, 6.98, 7.66], [0.0, 9.3, 8.94], [0.0, 9.3, 11.72], [0.0, 6.97, 12.99], [2.01, 8.14, 16.11], [0.0, 6.97, 17.38], [0.0, 6.97, 20.17], [2.01, 8.14, 21.44], [0.0, 6.97, 24.56], [0.0, 9.3, 25.83], [0.0, 9.3, 28.62], [0.0, 6.97, 29.88], [2.01, 8.14, 33.0], [0.0, 6.97, 34.28], [8.05, 6.93, 37.1], [2.03, 8.12, 38.38], [6.04, 3.49, 7.66], [6.04, 5.82, 8.94], [6.04, 5.81, 11.72], [6.04, 3.49, 12.99], [8.05, 4.65, 16.11], [6.04, 3.49, 17.38], [6.04, 3.49, 20.17], [8.05, 4.65, 21.44], [6.04, 3.49, 24.56], [6.04, 5.81, 25.83], [6.04, 5.81, 28.62], [6.04, 3.49, 29.88], [8.05, 4.65, 33.0], [6.04, 3.49, 34.27], [6.09, 3.48, 37.07], [0.01, 4.63, 38.43], [4.03, 6.98, 7.66], [4.03, 9.3, 8.94], [4.03, 9.3, 11.72], [4.03, 6.97, 12.99], [6.04, 8.14, 16.11], [4.03, 6.97, 17.38], [4.03, 6.97, 20.17], [6.04, 8.14, 21.44], [4.03, 6.97, 24.56], [4.03, 9.3, 25.83], [4.03, 9.3, 28.62], [4.03, 6.97, 29.88], [6.04, 8.14, 33.0], [4.02, 6.97, 34.25], [4.03, 6.98, 37.04], [6.03, 8.12, 38.39], [2.02, 10.47, 7.66], [2.02, 12.79, 8.94], [2.01, 12.78, 11.72], [2.01, 10.46, 12.99], [4.03, 11.62, 16.11], [2.01, 10.46, 17.38], [2.01, 10.46, 20.17], [4.03, 11.62, 21.44], [2.01, 10.46, 24.56], [2.01, 12.78, 25.83], [2.01, 12.78, 28.62], [2.01, 10.46, 29.88], [4.03, 11.62, 33.0], [2.01, 10.46, 34.25], [1.95, 10.42, 37.04], [4.03, 11.62, 38.18], [6.04, 10.47, 7.66], [6.04, 12.79, 8.94], [6.04, 12.78, 11.72], [6.04, 10.46, 12.99], [0.0, 11.62, 16.11], [6.04, 10.46, 17.38], [6.04, 10.46, 20.17], [0.0, 11.62, 21.44], [6.04, 10.46, 24.56], [6.04, 12.78, 25.83], [6.04, 12.78, 28.62], [6.04, 10.46, 29.88], [0.0, 11.62, 33.0], [6.05, 10.46, 34.25], [6.12, 10.42, 37.05], [0.01, 11.59, 38.43], [3.99, 2.1, 64.02], [6.68, 2.1, 62.09], [2.62, 13.72, 62.11], [1.26, 2.1, 60.47], [5.34, 13.72, 60.45], [3.97, 2.1, 58.83], [8.0, 13.72, 58.83], [2.63, 13.73, 56.55], [6.65, 2.1, 56.55], [5.31, 13.72, 54.26], [1.29, 2.1, 54.26], [8.0, 13.73, 52.67], [3.97, 2.1, 52.67], [2.63, 13.72, 51.07], [6.65, 2.1, 51.07], [1.29, 2.1, 48.79], [5.31, 13.73, 48.79], [3.97, 2.1, 46.5], [8.0, 13.72, 46.5], [6.69, 2.11, 44.8], [2.6, 13.73, 44.84], [1.3, 2.11, 43.23], [5.32, 13.75, 43.23], [3.98, 2.13, 41.07], [3.99, 6.75, 64.02], [6.68, 6.75, 62.09], [2.62, 4.42, 62.11], [1.26, 6.75, 60.47], [5.34, 4.43, 60.45], [3.97, 6.75, 58.83], [8.0, 4.43, 58.83], [2.63, 4.43, 56.55], [6.65, 6.75, 56.55], [5.31, 4.43, 54.26], [1.29, 6.75, 54.26], [8.0, 4.43, 52.67], [3.97, 6.75, 52.67], [2.63, 4.43, 51.07], [6.65, 6.75, 51.07], [1.29, 6.75, 48.79], [5.31, 4.43, 48.79], [3.97, 6.75, 46.5], [8.0, 4.43, 46.5], [6.69, 6.74, 44.81], [2.61, 4.43, 44.83], [1.3, 6.75, 43.22], [5.31, 4.44, 43.22], [3.97, 6.78, 41.07], [3.99, 11.4, 64.02], [6.68, 11.4, 62.09], [2.62, 9.07, 62.11], [1.26, 11.4, 60.47], [5.34, 9.08, 60.45], [3.97, 11.4, 58.83], [8.0, 9.08, 58.83], [2.63, 9.08, 56.55], [6.65, 11.4, 56.55], [5.31, 9.08, 54.26], [1.29, 11.4, 54.26], [8.0, 9.08, 52.67], [3.97, 11.4, 52.67], [2.63, 9.08, 51.07], [6.65, 11.4, 51.07], [1.29, 11.4, 48.79], [5.31, 9.08, 48.79], [3.97, 11.4, 46.5], [8.0, 9.08, 46.5], [6.68, 11.4, 44.82], [2.6, 9.06, 44.85], [1.27, 11.4, 43.26], [5.32, 9.05, 43.25], [3.96, 11.39, 41.31]], "relaxed_positions_A": [[0.0, 0.01, 7.66], [0.0, 2.33, 8.94], [0.0, 2.32, 11.72], [0.0, 0.0, 12.99], [2.01, 1.16, 16.11], [0.0, 0.0, 17.38], [0.0, 0.0, 20.17], [2.01, 1.16, 21.44], [0.0, 0.0, 24.56], [0.0, 2.32, 25.83], [0.0, 2.32, 28.62], [0.0, 0.0, 29.88], [2.01, 1.16, 33.0], [8.05, -0.0, 34.28], [-0.0, 13.9, 37.09], [2.02, 1.16, 38.34], [4.03, 0.01, 7.66], [4.03, 2.33, 8.94], [4.03, 2.32, 11.72], [4.03, 0.0, 12.99], [6.04, 1.16, 16.11], [4.03, 0.0, 17.38], [4.03, 0.0, 20.17], [6.04, 1.16, 21.44], [4.03, 0.0, 24.56], [4.03, 2.32, 25.83], [4.03, 2.32, 28.62], [4.03, 0.0, 29.88], [6.04, 1.16, 33.0], [4.03, 0.01, 34.24], [4.03, 0.07, 37.01], [6.04, 1.16, 38.35], [2.02, 3.49, 7.66], [2.02, 5.82, 8.94], [2.01, 5.81, 11.72], [2.01, 3.49, 12.99], [4.03, 4.65, 16.11], [2.01, 3.49, 17.38], [2.01, 3.49, 20.17], [4.03, 4.65, 21.44], [2.01, 3.49, 24.56], [2.01, 5.81, 25.83], [2.01, 5.81, 28.62], [2.01, 3.49, 29.88], [4.03, 4.65, 33.0], [2.01, 3.49, 34.27], [1.98, 3.49, 37.07], [4.03, 4.64, 38.31], [0.0, 6.98, 7.66], [0.0, 9.3, 8.94], [0.0, 9.3, 11.72], [0.0, 6.97, 12.99], [2.01, 8.14, 16.11], [0.0, 6.97, 17.38], [0.0, 6.97, 20.17], [2.01, 8.14, 21.44], [0.0, 6.97, 24.56], [0.0, 9.3, 25.83], [0.0, 9.3, 28.62], [0.0, 6.97, 29.88], [2.01, 8.14, 33.0], [0.0, 6.97, 34.29], [8.05, 6.94, 37.1], [2.03, 8.13, 38.35], [6.04, 3.49, 7.66], [6.04, 5.82, 8.94], [6.04, 5.81, 11.72], [6.04, 3.49, 12.99], [8.05, 4.65, 16.11], [6.04, 3.49, 17.38], [6.04, 3.49, 20.17], [8.05, 4.65, 21.44], [6.04, 3.49, 24.56], [6.04, 5.81, 25.83], [6.04, 5.81, 28.62], [6.04, 3.49, 29.88], [8.05, 4.65, 33.0], [6.04, 3.49, 34.27], [6.08, 3.49, 37.07], [0.0, 4.64, 38.4], [4.03, 6.98, 7.66], [4.03, 9.3, 8.94], [4.03, 9.3, 11.72], [4.03, 6.97, 12.99], [6.04, 8.14, 16.11], [4.03, 6.97, 17.38], [4.03, 6.97, 20.17], [6.04, 8.14, 21.44], [4.03, 6.97, 24.56], [4.03, 9.3, 25.83], [4.03, 9.3, 28.62], [4.03, 6.97, 29.88], [6.04, 8.14, 33.0], [4.03, 6.97, 34.25], [4.03, 6.99, 37.03], [6.03, 8.12, 38.36], [2.02, 10.47, 7.66], [2.02, 12.79, 8.94], [2.01, 12.78, 11.72], [2.01, 10.46, 12.99], [4.03, 11.62, 16.11], [2.01, 10.46, 17.38], [2.01, 10.46, 20.17], [4.03, 11.62, 21.44], [2.01, 10.46, 24.56], [2.01, 12.78, 25.83], [2.01, 12.78, 28.62], [2.01, 10.46, 29.88], [4.03, 11.62, 33.0], [2.01, 10.46, 34.26], [1.95, 10.43, 37.04], [4.03, 11.63, 38.16], [6.04, 10.47, 7.66], [6.04, 12.79, 8.94], [6.04, 12.78, 11.72], [6.04, 10.46, 12.99], [0.0, 11.62, 16.11], [6.04, 10.46, 17.38], [6.04, 10.46, 20.17], [0.0, 11.62, 21.44], [6.04, 10.46, 24.56], [6.04, 12.78, 25.83], [6.04, 12.78, 28.62], [6.04, 10.46, 29.88], [0.0, 11.62, 33.0], [6.05, 10.46, 34.26], [6.11, 10.43, 37.04], [0.01, 11.6, 38.4], [3.99, 2.1, 63.88], [6.68, 2.11, 61.95], [2.62, 13.73, 61.96], [1.26, 2.11, 60.32], [5.34, 13.73, 60.31], [3.97, 2.11, 58.69], [8.0, 13.73, 58.69], [2.63, 13.73, 56.41], [6.66, 2.11, 56.41], [5.31, 13.73, 54.12], [1.29, 2.11, 54.12], [8.0, 13.73, 52.53], [3.97, 2.11, 52.53], [2.63, 13.73, 50.93], [6.66, 2.11, 50.93], [1.29, 2.11, 48.65], [5.31, 13.73, 48.65], [3.97, 2.11, 46.36], [8.0, 13.73, 46.36], [6.69, 2.12, 44.75], [2.6, 13.74, 44.75], [1.28, 2.11, 43.15], [5.34, 13.75, 43.18], [3.98, 2.13, 41.14], [3.99, 6.75, 63.88], [6.68, 6.76, 61.95], [2.62, 4.43, 61.96], [1.26, 6.75, 60.32], [5.34, 4.43, 60.31], [3.97, 6.76, 58.69], [8.0, 4.43, 58.69], [2.63, 4.43, 56.41], [6.66, 6.76, 56.41], [5.31, 4.43, 54.12], [1.29, 6.76, 54.12], [8.0, 4.44, 52.53], [3.97, 6.76, 52.53], [2.63, 4.43, 50.93], [6.66, 6.76, 50.93], [1.29, 6.76, 48.65], [5.31, 4.43, 48.65], [3.97, 6.76, 46.36], [8.0, 4.43, 46.36], [6.69, 6.75, 44.75], [2.61, 4.43, 44.74], [1.27, 6.75, 43.15], [5.34, 4.44, 43.17], [3.98, 6.77, 41.15], [3.99, 11.4, 63.88], [6.68, 11.41, 61.95], [2.62, 9.08, 61.96], [1.26, 11.4, 60.32], [5.34, 9.08, 60.31], [3.97, 11.41, 58.69], [8.0, 9.08, 58.69], [2.63, 9.08, 56.41], [6.66, 11.41, 56.41], [5.31, 9.08, 54.12], [1.29, 11.41, 54.12], [8.0, 9.08, 52.53], [3.97, 11.41, 52.53], [2.63, 9.08, 50.93], [6.66, 11.41, 50.93], [1.29, 11.41, 48.65], [5.31, 9.08, 48.65], [3.97, 11.41, 46.36], [8.0, 9.08, 46.36], [6.68, 11.41, 44.77], [2.6, 9.07, 44.76], [1.24, 11.4, 43.19], [5.34, 9.06, 43.19], [3.96, 11.39, 41.34]], "largest_force_eV_per_A": 0.014}, "notes_on_the_results": {"warnings": ["In the slab of KErTe₂, the elements' potentials have shifted from the bulk's by amounts that differ by 0.46 eV, and their mean places its edges.", "KErTe₂'s bare levels, and so the dipole, are those of its partly filled plane, and may be far from a real surface's. So may the line-up, where the crystals hardly bond.", "In r²SCAN's narrower gaps the two crystals' bands overlap, so charge that passes between them may make the offsets too small."]}, "run_times": ["structure search with the learned potential PET-MAD and D3 (200 atoms): 245 s on 16 vCPUs (AMD EPYC).", "r²SCAN+rVV10 potentials and edges of a bulk crystal in our DFT code, 2 runs (4 to 8 atoms): 7 s each on 16 vCPUs (AMD EPYC).", "HSE06 band edges of a bulk crystal in our DFT code (8 atoms): 10 s on 16 vCPUs (AMD EPYC).", "HSE06 band edges of a bulk crystal in our DFT code (4 atoms): 27 s on 16 vCPUs (AMD EPYC).", "r²SCAN+rVV10 relaxation of a slab in our DFT code, 3 runs (72 to 200 atoms): 118 to 2,121 s each on 16 vCPUs (AMD EPYC, Intel Xeon).", "r²SCAN+rVV10 single point of a slab in our DFT code (200 atoms): 817 s on 60 vCPUs (Intel Xeon).", "r²SCAN+rVV10 single point of a slab in our DFT code, 2 runs (72 to 128 atoms): 88 to 217 s each on 16 vCPUs (AMD EPYC)."]}